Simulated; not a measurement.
{"property": "how strain changes a point defect's energies", "host": "wurtzite GaN", "formula": "GaN", "defect": "Mn on a site of Ga paired with Sn on a site of Ga", "symbol": "Mn_Ga–Sn_Ga", "method": "Plane-wave PAW DFT, in a supercell of 300 sites with one k-point at Γ, Gaussian smearing of 0.01 eV and no symmetry, at 0 K and without vibrations, dispersion or spin–orbit coupling. Each charge starts from its own lowest site, structure and spin, which a search of many sites, rebonded shapes and random moves had found in r²SCAN and HSE06, without strain and with an older build. HSE06 relaxed the atoms to 0.005 eV/Å without strain, and to 0.01 at each strain of the series. DD-r²SCAN and r²SCAN each moved the atoms again, without strain. Each method has its own lattice and elastic constants, and its cutoff's middle is 510 eV in HSE06, 570 eV in DD-r²SCAN and 570 eV in r²SCAN. DD-r²SCAN is a dielectric-dependent global hybrid on r²SCAN, whose 18.4% of exact exchange is the inverse of r²SCAN's optical permittivity. G₀W₀ gives only the slope of the host's gap, on r²SCAN's orbitals and lattice and among 6×6×2 k-points, and warned that its gap or screening isn't converged. Each relaxed cell was searched for lower electronic states, with an open shell's net spin held. A strained one starts from the unstrained structure and magnetic order, so another form may come lower under strain. Dipoles come from the stress less the perfect supercell's, averaged over the defect's own symmetry. Charged formation energies have Kumagai and Oba's correction, with r²SCAN's static permittivity and its slope in the strain. Their dipoles take the band edge's own slope, in place of the program's estimated offset.", "known_error": "Against measurements, and as a share of their mean size, HSE06 missed the volumes of 12 dopants in Si, Ge, GaAs and diamond by 20% on average, the pressure shifts of 16 levels in Si, Ge, GaAs and InP by 19%, and the traceless dipoles of 6 defects in Si and diamond by 26%, with every clear sign right. Most of those levels' shifts are largely the band's own. No other host was checked, and so no oxide or nitride.", "definitions": "Strain and stress are positive in tension. The conventional cell's a lies along x and its b in the plane of x and y, and tensors are listed as xx, yy, zz, yz, xz and xy. The elastic dipole is minus the formation energy's slope in the strain, with the atoms' chemical potentials fixed. The relaxation volume is that energy's slope in the pressure, where 1 Å³ is 6.24 meV/GPa. It's the crystal's change of volume at a fixed number of sites. An atom's listed neighbours are only its nearest, and may leave out bonds that are over about a tenth longer. A charged defect's values depend on where its electrons go, and have the Fermi level tied to the valence band's top unless they name the conduction band. Where a strain splits either edge, dipoles and slopes take its mean, while the series takes the highest valence state and the lowest conduction one. Under biaxial strain the crystal is a film on the named plane with a free face, and under uniaxial stress a bar along the named direction with free sides, both by linear elasticity. Slopes are for the printed orientation under each equivalent plane or direction. The series takes at each sign the one that lowers the energy most, as if the defect could turn. Each charge is oriented and turned by itself, so the difference of two charges' printed slopes needn't be a level's. The values hold only for the printed form and its copies under the host's symmetry. Any form on an unlike site or along an unlike bond (basal instead of along c, or the reverse) wasn't strained, though it can lie close in energy and have slopes of the other sign.", "notes": ["At the charge +2: In the search this pair lay above its separated parts at every Fermi level, so it isn't bound, and would last only while they can't move.", "At a biaxial strain of -2% in HSE06, the charge +1 may have changed its form, as its energy is 57 meV lower than the stresses account for.", "At some strains the program doubted the state or energy of the charge +1 (changed_orbitals)."], "host_crystal": {"space_group": "P6_3mc", "a_b_c_Å": {"HSE06": [3.185, 3.185, 5.178], "DD-r²SCAN": [3.171, 3.171, 5.157], "r²SCAN": [3.184, 3.184, 5.184]}, "volume_per_atom_Å3": {"HSE06": 11.37, "DD-r²SCAN": 11.23, "r²SCAN": 11.38}, "bulk_modulus_GPa": {"HSE06": 199, "DD-r²SCAN": 209, "r²SCAN": 196}, "elastic_constants_in_HSE06_GPa": {"C11": 368, "C12": 134, "C13": 96, "C33": 402, "C44": 101, "C66": 117}, "band_gap_eV": {"HSE06": 3.22, "DD-r²SCAN": 3.81, "r²SCAN": 2.37}, "gap_under_pressure_meV_per_GPa": {"HSE06": 38.6, "DD-r²SCAN": 37.6, "r²SCAN": 35.7, "G₀W₀": 46.2}, "dipole_to_add_per_unit_charge_for_the_conduction_band_in_HSE06_eV": [5.9, 5.9, 11.2, 0.0, 0.0, 0.0]}, "states": [{"charge": 2, "net_spin_μB": 3, "structure_in_HSE06": {"point_group_within_0.04_Å": "1", "in_words": "One Mn has 4 N at 1.84 to 1.99 Å, and lies on a site of Ga, which in the perfect crystal has 4 neighbours at a mean 1.95 Å. One Sn has 4 N at 2.03 to 2.04 Å, and lies on a site of Ga, which in the perfect crystal has 4 neighbours at a mean 1.95 Å. The largest moments, in μB, are 2.98 on Mn.", "nearest_atoms_Å": ["Mn 0.80 -1.42 0.01", "Sn -0.80 1.42 -0.01", "N 2.32 -2.27 -0.59", "N 0.77 -1.39 1.88", "N -0.74 -2.28 -0.57", "N 0.88 0.45 -0.67", "N -0.81 3.34 -0.66", "N -2.46 0.44 -0.65", "N -0.81 1.40 2.04"]}, "Bader_charges_and_volumes_in_HSE06": "Mn +1.65 e and 8.9 Å³; Sn +2.07 e and 12.8 Å³; the perfect host's Ga +1.69 e and 9.1 Å³; the perfect host's N -1.69 e and 13.7 Å³", "elastic_dipole_eV": {"HSE06": [9.6, 13.6, 3.1, -1.9, -0.4, 1.1], "DD-r²SCAN": [10.4, 14.8, 3.6, -1.9, -0.3, 1.0], "r²SCAN": [10.6, 14.1, 3.9, -1.9, -0.5, 1.4]}, "relaxation_volume_Å3": {"HSE06": 7.0, "DD-r²SCAN": 7.3, "r²SCAN": 7.8}, "relaxation_volume_with_the_Fermi_level_at_the_conduction_band_Å3": {"HSE06": 19.4, "DD-r²SCAN": 19.4, "r²SCAN": 19.2}, "slopes_of_the_formation_energy": {"meV_per_%_of_biaxial_strain": {"(0 0 1)": {"HSE06": -217, "DD-r²SCAN": -234, "r²SCAN": -229}}, "meV_per_%_of_strain_under_uniaxial_stress": {"[1 0 0]": {"HSE06": -47, "DD-r²SCAN": -50, "r²SCAN": -54}, "[1 1 0]": {"HSE06": -100, "DD-r²SCAN": -105, "r²SCAN": -105}, "[0 1 0]": {"HSE06": -74, "DD-r²SCAN": -81, "r²SCAN": -73}}}}, {"charge": 1, "net_spin_μB": 4, "structure_in_HSE06": {"point_group_within_0.04_Å": "1", "in_words": "One Mn has 4 N at 1.94 to 2.06 Å, and lies on a site of Ga, which in the perfect crystal has 4 neighbours at a mean 1.95 Å. One Sn has 4 N at 2.02 to 2.05 Å, and lies on a site of Ga, which in the perfect crystal has 4 neighbours at a mean 1.95 Å. The largest moments, in μB, are 3.66 on Mn.", "nearest_atoms_Å": ["Mn 0.80 -1.43 0.01", "Sn -0.80 1.43 -0.01", "N 0.79 -1.38 1.95", "N 2.45 -2.25 -0.59", "N -0.87 -2.24 -0.58", "N 0.87 0.51 -0.68", "N -0.81 3.36 -0.65", "N -2.48 0.48 -0.65", "N -0.81 1.42 2.04"]}, "Bader_charges_and_volumes_in_HSE06": "Mn +1.56 e and 9.7 Å³; Sn +2.07 e and 12.8 Å³", "elastic_dipole_eV": {"HSE06": [14.3, 10.5, 4.7, -2.3, 0.1, 0.2], "DD-r²SCAN": [15.2, 11.6, 5.3, -2.2, 0.1, 0.2], "r²SCAN": [14.7, 10.5, 5.5, -2.3, 0.0, 0.2]}, "relaxation_volume_Å3": {"HSE06": 7.9, "DD-r²SCAN": 8.2, "r²SCAN": 8.4}, "relaxation_volume_with_the_Fermi_level_at_the_conduction_band_Å3": {"HSE06": 14.1, "DD-r²SCAN": 14.2, "r²SCAN": 14.1}, "slopes_of_the_formation_energy": {"meV_per_%_of_biaxial_strain": {"(0 0 1)": {"HSE06": -225, "DD-r²SCAN": -243, "r²SCAN": -227}}, "meV_per_%_of_strain_under_uniaxial_stress": {"[1 0 0]": {"HSE06": -101, "DD-r²SCAN": -106, "r²SCAN": -104}, "[1 1 0]": {"HSE06": -66, "DD-r²SCAN": -72, "r²SCAN": -65}, "[0 1 0]": {"HSE06": -62, "DD-r²SCAN": -67, "r²SCAN": -61}}}}, {"charge": 0, "net_spin_μB": 5, "structure_in_HSE06": {"point_group_within_0.04_Å": "1", "in_words": "One Mn has 4 N at 2.05 to 2.09 Å, and lies on a site of Ga, which in the perfect crystal has 4 neighbours at a mean 1.95 Å. One Sn has 4 N at 2.00 to 2.05 Å, and lies on a site of Ga, which in the perfect crystal has 4 neighbours at a mean 1.95 Å. The largest moments, in μB, are 4.40 on Mn.", "nearest_atoms_Å": ["Sn 1.62 0.01 -0.01", "Mn -1.62 -0.01 0.01", "N 0.05 1.03 -0.71", "N 1.63 -1.92 -0.67", "N 3.31 0.96 -0.66", "N 1.63 0.00 2.04", "N -3.27 0.99 -0.68", "N -1.55 -1.96 -0.68", "N -1.55 0.00 2.08"]}, "Bader_charges_and_volumes_in_HSE06": "Mn +1.33 e and 11.0 Å³; Sn +2.07 e and 12.8 Å³", "elastic_dipole_eV": {"HSE06": [12.6, 13.5, 12.7, 0.0, 0.1, -0.1], "DD-r²SCAN": [13.5, 14.4, 13.5, 0.0, 0.1, -0.1], "r²SCAN": [12.2, 13.2, 12.7, 0.0, 0.1, -0.1]}, "relaxation_volume_Å3": {"HSE06": 10.4, "DD-r²SCAN": 10.6, "r²SCAN": 10.4}, "slopes_of_the_formation_energy": {"meV_per_%_of_biaxial_strain": {"(0 0 1)": {"HSE06": -201, "DD-r²SCAN": -213, "r²SCAN": -195}}, "meV_per_%_of_strain_under_uniaxial_stress": {"[1 0 0]": {"HSE06": -62, "DD-r²SCAN": -65, "r²SCAN": -59}, "[1 1 0]": {"HSE06": -70, "DD-r²SCAN": -74, "r²SCAN": -68}, "[0 1 0]": {"HSE06": -72, "DD-r²SCAN": -76, "r²SCAN": -70}}}}], "levels": [{"transition": "(+2/+1)", "above_the_valence_band_eV": {"HSE06": 0.46, "DD-r²SCAN": 0.64, "r²SCAN": 0.39}, "growth_of_its_distance_from_the_valence_band_meV_per_GPa": {"HSE06": 5, "DD-r²SCAN": 5, "r²SCAN": 4}, "growth_of_its_distance_from_the_conduction_band_meV_per_GPa": {"HSE06": 33, "DD-r²SCAN": 32, "r²SCAN": 32}}, {"transition": "(+1/0)", "above_the_valence_band_eV": {"HSE06": 1.25, "DD-r²SCAN": 1.43, "r²SCAN": 1.06}, "growth_of_its_distance_from_the_valence_band_meV_per_GPa": {"HSE06": 16, "DD-r²SCAN": 15, "r²SCAN": 13}, "growth_of_its_distance_from_the_conduction_band_meV_per_GPa": {"HSE06": 23, "DD-r²SCAN": 23, "r²SCAN": 23}}], "agreement_of_the_methods": "Each of the defect's volumes and slopes has 3 methods. Of the 21 that aren't close to zero, they agree on every sign, and their range is a median 8% of the largest size. They agree on the order of the charges' volumes.", "series_in_HSE06": {"hydrostatic_pressure": {"volume_change_%": [-1.5, 0.0, 1.5], "pressure_GPa": [3.09, 0.0, -2.88], "band_gap_eV": [3.341, 3.225, 3.11], "charge_+2": {"change_in_formation_energy_meV": [132, 0, -129], "the_same_at_the_conduction_band_meV": [364, 0, -359], "mean_distance_from_Mn_to_its_4_nearest_N_Å": [1.882, 1.891, 1.901], "mean_distance_from_Sn_to_its_4_nearest_N_Å": [2.03, 2.038, 2.046]}, "charge_+1": {"change_in_formation_energy_meV": [149, 0, -144], "the_same_at_the_conduction_band_meV": [265, 0, -259], "mean_distance_from_Mn_to_its_4_nearest_N_Å": [1.963, 1.974, 1.985], "mean_distance_from_Sn_to_its_4_nearest_N_Å": [2.028, 2.036, 2.044]}, "charge_0": {"change_in_formation_energy_meV": [197, 0, -192], "mean_distance_from_Mn_to_its_4_nearest_N_Å": [2.057, 2.069, 2.081], "mean_distance_from_Sn_to_its_4_nearest_N_Å": [2.026, 2.034, 2.042]}, "(+2/+1)_above_the_valence_band_eV": [0.475, 0.458, 0.442], "(+1/0)_above_the_valence_band_eV": [1.293, 1.245, 1.198]}, "biaxial_strain_on_(0 0 1)": {"strain_%": [-2.0, -1.0, 0.0, 1.0, 2.0], "stress_GPa": [-9.77, -4.71, 0.0, 4.37, 8.4], "volume_change_per_unit_strain": 1.52, "band_gap_eV": [3.321, 3.282, 3.225, 3.094, 2.944], "rise_of_the_valence_top_beyond_its_mean_slope_meV": [15, 4, 0, 62, 137], "charge_+2": {"change_in_formation_energy_meV": [379, 211, 0, -99, -181], "the_same_at_the_conduction_band_meV": [571, 325, 0, -361, -743], "mean_distance_from_Mn_to_its_4_nearest_N_Å": [1.87, 1.881, 1.891, 1.902, 1.912], "mean_distance_from_Sn_to_its_4_nearest_N_Å": [2.028, 2.033, 2.038, 2.045, 2.053]}, "charge_+1": {"change_in_formation_energy_meV": [350, 220, 0, -168, -330], "the_same_at_the_conduction_band_meV": [446, 277, 0, -299, -611], "mean_distance_from_Mn_to_its_4_nearest_N_Å": [1.953, 1.962, 1.974, 1.986, 1.998], "mean_distance_from_Sn_to_its_4_nearest_N_Å": [2.022, 2.03, 2.036, 2.043, 2.051]}, "charge_0": {"change_in_formation_energy_meV": [392, 199, 0, -202, -405], "mean_distance_from_Mn_to_its_4_nearest_N_Å": [2.044, 2.056, 2.069, 2.083, 2.096], "mean_distance_from_Sn_to_its_4_nearest_N_Å": [2.019, 2.027, 2.034, 2.042, 2.05]}, "(+2/+1)_above_the_valence_band_eV": [0.429, 0.467, 0.458, 0.389, 0.309], "(+1/0)_above_the_valence_band_eV": [1.287, 1.224, 1.245, 1.212, 1.17]}, "uniaxial_stress_along_[1 0 0]_unless_another_is_named": {"strain_%": [-1.0, 0.0, 1.0], "stress_GPa": [-3.15, 0.0, 3.02], "volume_change_per_unit_strain": 0.52, "band_gap_eV": [3.206, 3.225, 3.166], "rise_of_the_valence_top_beyond_its_mean_slope_meV": [39, 0, 36], "charge_+2": {"direction": ["[1 0 0]", null, "[1 1 0]"], "change_in_formation_energy_meV": [121, 0, -35], "the_same_at_the_conduction_band_meV": [83, 0, -153], "mean_distance_from_Mn_to_its_4_nearest_N_Å": [1.888, 1.891, 1.894], "mean_distance_from_Sn_to_its_4_nearest_N_Å": [2.034, 2.038, 2.042]}, "charge_+1": {"direction": ["[0 1 0]", null, "[1 0 0]"], "change_in_formation_energy_meV": [95, 0, -67], "the_same_at_the_conduction_band_meV": [76, 0, -126], "mean_distance_from_Mn_to_its_4_nearest_N_Å": [1.97, 1.974, 1.978], "mean_distance_from_Sn_to_its_4_nearest_N_Å": [2.035, 2.036, 2.04]}, "charge_0": {"direction": ["[1 0 0]", null, "[0 1 0]"], "change_in_formation_energy_meV": [60, 0, -74], "mean_distance_from_Mn_to_its_4_nearest_N_Å": [2.065, 2.069, 2.074], "mean_distance_from_Sn_to_its_4_nearest_N_Å": [2.032, 2.034, 2.037]}, "(+2/+1)_above_the_valence_band_eV": [0.432, 0.458, 0.426], "(+1/0)_above_the_valence_band_eV": [1.21, 1.245, 1.238]}}, "run_times": ["HSE06 relaxation and search for lower states of the perfect supercell, in the DFT code (300 atoms): 44 s on one H100.", "HSE06 relaxation and search for lower states, in the DFT code, 4 runs (300 atoms): 54 to 106 s each on one H100.", "HSE06 relaxations and searches for lower states under strain of the perfect supercell, in the DFT code, 5 runs (300 atoms): 83 to 145 s each on one H200.", "HSE06 relaxations and searches for lower states under strain, in the DFT code, 3 runs (300 atoms): 318 to 510 s each on one H100.", "DD-r²SCAN relaxation and search for lower states of the perfect supercell, in the DFT code (300 atoms): 58 s on one H200.", "DD-r²SCAN relaxation and search for lower states, in the DFT code, 3 runs (300 atoms): 64 to 98 s each on one H100.", "r²SCAN relaxation and search for lower states of the perfect supercell, in the DFT code (300 atoms): 103 s on 32 vCPUs (AMD EPYC).", "r²SCAN relaxation and search for lower states, in the DFT code, 3 runs (300 atoms): 248 to 336 s each on 32 vCPUs (AMD EPYC 9755, Intel Xeon 6975P-C)."]}